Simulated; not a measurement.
{"material": "amorphous Ge₂₆Se₃₇Te₃₇", "family": "chalcogenide glasses", "design": {"Ge": 26, "As": 0, "Sb": 0, "Si": 0, "Ga": 0, "chalcogens": {"Te": 50, "Se": 50}}, "nominal_atomic_percent": {"Ge": 26, "Se": 37.0, "Te": 37.0}, "method": "One small cell of this glass, which a learned potential quenched from the melt. r²SCAN-D3 in the DFT code relaxed the atoms without spin, in a cell whose volume the potential had set, and HSE06 was run on the result. A gap lies between a cell's highest filled and lowest empty levels at Γ. The gap without tail states leaves about four orbitals per hundred atoms out of each band. The formation energy is from the elements' crystals, with no correction. The quench is many orders of magnitude faster than any real melt's, and the glass has no hydrogen or pores, so a deposited film may be denser or lighter. This composition may crystallise or unmix when it is really melted. In tests r²SCAN-D3 lowered the potential's resting cells by 20 to 75 meV/atom, so the potential's structures are approximate.", "check_against_measurements": "None of these values has been checked against measurements.", "atoms_in_the_cell": {"Ge": 21, "Se": 30, "Te": 30}, "shows_crystalline_order": false, "formation_energy_ev_per_atom": -0.057, "r2scan_gap_ev": 0.61, "r2scan_gap_without_tail_states_ev": 1.239, "hse06_gap_ev": 0.93, "hse06_gap_without_tail_states_ev": 1.68, "relaxation": {"converged": true, "steps": 21, "energy_change_ev": -2.066, "largest_force_left_ev_per_angstrom": 0.036}, "structure_from_the_learned_potential": {"cubic_cell_side_angstrom": 13.99, "positions_angstrom": {"Ge": [[0.974, 0.976, 3.209], [11.306, 5.246, 3.567], [6.599, 10.65, 0.843], [3.604, 10.866, 13.852], [13.003, 11.856, 3.148], [11.54, 4.899, 10.528], [4.014, 8.032, 2.11], [4.252, 10.802, 7.619], [6.144, 2.12, 9.518], [11.794, 5.867, 1.149], [2.939, 7.959, 5.827], [5.595, 0.41, 7.089], [11.16, 1.251, 3.399], [3.365, 5.815, 12.168], [13.074, 2.814, 9.395], [9.879, 12.118, 1.696], [10.822, 8.872, 2.974], [9.503, 3.781, 13.187], [5.234, 7.246, 7.807], [0.334, 6.439, 12.61], [13.93, 3.081, 6.332]], "Se": [[6.942, 5.659, 7.335], [9.385, 10.717, 3.557], [6.384, 13.731, 9.239], [1.443, 4.384, 12.108], [10.157, 3.243, 4.321], [9.32, 0.42, 2.069], [1.219, 9.583, 6.087], [0.036, 0.698, 10.191], [1.28, 12.593, 3.064], [13.038, 9.493, 3.63], [9.997, 7.103, 4.384], [12.123, 12.035, 0.947], [9.217, 5.308, 11.43], [0.09, 6.573, 1.0], [5.058, 5.162, 10.651], [5.431, 9.532, 13.056], [12.504, 7.039, 11.253], [5.156, 9.023, 6.091], [3.071, 6.333, 7.545], [13.053, 1.904, 2.121], [9.617, 11.5, 7.551], [0.993, 3.838, 8.331], [8.687, 11.231, 13.821], [11.821, 3.926, 13.685], [12.052, 2.021, 7.304], [4.55, 2.447, 7.774], [2.326, 9.574, 1.399], [2.794, 6.814, 3.781], [1.597, 1.616, 5.421], [5.571, 8.111, 9.973]], "Te": [[10.824, 5.607, 7.98], [6.862, 5.509, 4.758], [9.298, 9.018, 8.032], [4.375, 5.719, 0.652], [4.031, 12.752, 5.915], [2.194, 8.087, 11.774], [4.984, 12.664, 1.186], [6.982, 6.507, 13.922], [5.956, 10.667, 9.546], [10.503, 8.076, 0.5], [9.53, 9.093, 10.767], [10.007, 1.202, 10.093], [8.965, 1.272, 12.631], [2.733, 2.118, 1.646], [12.976, 7.016, 7.135], [7.628, 1.02, 5.575], [8.204, 4.498, 1.36], [4.698, 3.885, 4.188], [5.897, 1.498, 3.509], [5.338, 2.877, 11.836], [1.877, 10.191, 8.498], [13.663, 5.354, 4.895], [6.395, 8.951, 2.814], [11.176, 11.274, 11.176], [8.481, 3.09, 8.77], [2.152, 0.317, 13.444], [13.594, 1.011, 12.637], [2.152, 11.732, 11.915], [11.91, 11.877, 8.598], [11.904, 13.335, 5.016]]}}, "structure_relaxed_by_dft": {"cubic_cell_side_angstrom": 13.99, "positions_angstrom": {"Ge": [[0.971, 0.934, 3.055], [11.369, 5.323, 3.574], [6.449, 10.787, 0.787], [3.563, 10.882, 13.46], [12.931, 11.927, 3.126], [11.594, 5.114, 10.773], [3.943, 8.277, 2.006], [4.137, 10.848, 8.067], [6.573, 1.799, 9.624], [11.897, 5.977, 1.167], [2.924, 8.114, 5.871], [5.633, 0.25, 7.183], [11.171, 1.332, 3.357], [3.187, 5.477, 12.138], [13.117, 2.462, 9.526], [9.794, 12.16, 1.714], [10.745, 8.906, 2.984], [9.47, 3.976, 13.235], [5.273, 7.186, 7.895], [0.337, 6.574, 12.629], [0.062, 2.919, 6.456]], "Se": [[7.041, 5.753, 7.202], [9.303, 10.735, 3.583], [6.935, 13.444, 9.033], [1.111, 4.335, 12.207], [10.07, 3.345, 4.143], [9.231, 0.44, 2.225], [1.29, 9.725, 6.218], [0.073, 0.155, 9.966], [1.229, 12.552, 2.851], [12.928, 9.589, 3.714], [10.07, 7.13, 4.479], [12.005, 12.134, 0.93], [9.194, 5.517, 11.507], [0.162, 6.681, 1.063], [4.658, 4.62, 10.585], [5.464, 9.453, 13.08], [12.495, 7.349, 11.432], [5.079, 9.132, 6.411], [3.068, 6.355, 7.479], [13.061, 2.004, 2.083], [9.434, 11.499, 7.434], [1.154, 3.534, 8.375], [8.588, 11.319, 13.846], [11.791, 4.012, 13.823], [12.041, 2.018, 7.179], [4.706, 2.202, 8.248], [2.276, 9.672, 1.105], [2.698, 7.157, 3.726], [1.671, 1.649, 5.229], [5.646, 8.059, 10.048]], "Te": [[10.757, 5.786, 8.195], [6.48, 5.556, 4.718], [9.911, 8.965, 7.842], [4.316, 5.729, 0.699], [3.809, 12.673, 6.258], [2.392, 7.858, 11.666], [4.793, 12.787, 0.794], [6.81, 6.528, 13.884], [6.224, 10.604, 9.604], [10.459, 8.077, 0.521], [9.577, 9.5, 10.525], [10.042, 0.723, 10.344], [8.827, 1.463, 12.816], [2.531, 2.244, 1.413], [13.022, 6.924, 7.127], [7.375, 0.755, 5.35], [8.112, 4.61, 1.375], [4.382, 3.809, 4.669], [5.379, 1.451, 3.599], [6.25, 2.825, 11.987], [1.747, 10.181, 8.857], [13.694, 5.268, 5.022], [6.269, 9.185, 2.853], [11.783, 11.099, 10.797], [8.891, 2.608, 8.696], [2.337, 0.553, 13.18], [13.616, 0.499, 12.442], [2.321, 11.753, 11.396], [11.518, 12.59, 8.404], [12.042, 13.536, 5.043]]}}, "run_times": ["a learned potential's quench at 0.5 K/ps in LAMMPS, 4 melts to a run, 4 runs (400 atoms): 6,082 to 6,176 s each on 4 vCPUs (AMD EPYC).", "a learned potential's quench of 6 small cells in LAMMPS (81 atoms): 216 s on 4 vCPUs (AMD EPYC).", "r²SCAN-D3 relaxation, 6 runs (81 atoms): 276 to 402 s each on 16 vCPUs (Intel Xeon).", "r²SCAN-D3 single point, 6 runs (81 atoms): 10 to 20 s each on 16 vCPUs (AMD EPYC, Intel Xeon).", "HSE06 single point, 6 runs (81 atoms): 37 to 50 s each on 16 vCPUs (AMD EPYC, Intel Xeon)."]}